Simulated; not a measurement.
{"series": "Selective deposition: SiH₃(NiPr₂) [(diisopropylamino)silane] on a layer of SiMe₃(NMe₂) [(dimethylamino)trimethylsilane] on each surface", "what_changes": "the surface", "about": "These values are gathered from the members' own records, and the series may have further members that aren't given here. A pair of members is compared in the methods that have both. The methods disagree on it if two put it in opposite orders, each by more than any stated margin, and it's otherwise too close to tell if one is within that margin. Signs are counted likewise. A percentage is null where the mean size is within the margin. Agreement between methods doesn't show that they're right.", "quantities": [{"quantity": "the whole precursor's adsorption energy on the full layer, in eV", "methods_and_checks": ["Plane-wave PAW DFT on slabs in the DFT code. Learned potentials proposed the structures, r²SCAN+rVV10 converged them, and any other method is a single point on those. Energies have no zero-point terms. Each member has the fastest of its searched reactions, by transition-state theory at 250 °C and 10 Pa, so the sort can change along the series. A product can fall back until its by-product leaves, or until a further step uses it up, which is assumed to take a second. An H atom that splits off an arriving molecule on a metal is assumed not to return. The layer is one packing in a small periodic cell, on an ideal slab, and a missing molecule repeats in every cell. A real layer has a range of gaps, and boundaries and dirt, and can spread aside to make room. A co-reactant can also change it, as by hydrolysing a silane's remaining ligands. So these numbers don't say whether a real film grows. No barrier in a layer has been checked against a measurement. Forty cases on layers were searched again, from another seed and with twice the effort. In r²SCAN+rVV10, 76 bound states moved by 0.06 eV on average (5% of the binding), and three were lower by 0.2 to 0.9 eV. 126 reactions' tops moved by 0.15 eV (13% of their mean distance from the gas's level): 12 were lower by 0.2 to 1.3 eV, and 14 higher by 0.2 to 1.0. So the fastest rate at 250 °C moved over a hundredfold on 17 of 75 faces. Both searches share their potentials and their rules for sites, and can miss the same path. These are calculated steps on ideal slabs, and no forecast of whether or where a film grows, even where the methods agree. A rule that we built on such steps called 22 of 50 published cases of selective deposition rightly (44%), where always saying “no selectivity” gets 25."], "members": [{"member": "bare Mo(110)", "r²SCAN+rVV10": -0.41, "rev-vdW-DF2": -0.35, "optB88-vdW": -0.56}, {"member": "bare Ru(0001)", "r²SCAN+rVV10": -0.55, "rev-vdW-DF2": -0.49, "optB88-vdW": -0.69}, {"member": "bare W(110)", "r²SCAN+rVV10": -1.32, "rev-vdW-DF2": -0.93, "optB88-vdW": -1.03}], "agreement": {"margin": 0.1, "all methods": {"on_each_member's_sign": {"agree": 3, "disagree": 0}, "on_each_pair's_order": {"agree": 3, "disagree": 0}}, "rev-vdW-DF2 against r²SCAN+rVV10": {"on_each_member's_sign": {"agree": 3, "disagree": 0}, "on_each_pair's_order": {"agree": 3, "disagree": 0}, "mean_difference": 0.17, "mean_absolute_difference_as_percent_of_the_mean_size": 22.4, "mean_absolute_difference_in_changes_between_members_as_percent_of_their_mean_size": 36.3}, "optB88-vdW against r²SCAN+rVV10": {"on_each_member's_sign": {"agree": 3, "disagree": 0}, "on_each_pair's_order": {"agree": 3, "disagree": 0}, "mean_difference": 0.0, "mean_absolute_difference_as_percent_of_the_mean_size": 25.4, "mean_absolute_difference_in_changes_between_members_as_percent_of_their_mean_size": 48.4}}}, {"quantity": "the whole precursor's adsorption energy on the layer with one molecule missing, in eV", "methods_and_checks": ["Plane-wave PAW DFT on slabs in the DFT code. Learned potentials proposed the structures, r²SCAN+rVV10 converged them, and any other method is a single point on those. Energies have no zero-point terms. Each member has the fastest of its searched reactions, by transition-state theory at 250 °C and 10 Pa, so the sort can change along the series. A product can fall back until its by-product leaves, or until a further step uses it up, which is assumed to take a second. An H atom that splits off an arriving molecule on a metal is assumed not to return. The layer is one packing in a small periodic cell, on an ideal slab, and a missing molecule repeats in every cell. A real layer has a range of gaps, and boundaries and dirt, and can spread aside to make room. A co-reactant can also change it, as by hydrolysing a silane's remaining ligands. So these numbers don't say whether a real film grows. No barrier in a layer has been checked against a measurement. Forty cases on layers were searched again, from another seed and with twice the effort. In r²SCAN+rVV10, 76 bound states moved by 0.06 eV on average (5% of the binding), and three were lower by 0.2 to 0.9 eV. 126 reactions' tops moved by 0.15 eV (13% of their mean distance from the gas's level): 12 were lower by 0.2 to 1.3 eV, and 14 higher by 0.2 to 1.0. So the fastest rate at 250 °C moved over a hundredfold on 17 of 75 faces. Both searches share their potentials and their rules for sites, and can miss the same path. These are calculated steps on ideal slabs, and no forecast of whether or where a film grows, even where the methods agree. A rule that we built on such steps called 22 of 50 published cases of selective deposition rightly (44%), where always saying “no selectivity” gets 25."], "members": [{"member": "bare Mo(110)", "r²SCAN+rVV10": -3.44, "rev-vdW-DF2": -3.11, "optB88-vdW": -3.09}, {"member": "bare Ru(0001)", "note": "No sound bound state of the whole precursor was found, but a pose reacted as DFT relaxed it."}, {"member": "bare W(110)", "r²SCAN+rVV10": -3.63, "rev-vdW-DF2": -3.14, "optB88-vdW": -3.09}], "agreement": {"margin": 0.1, "all methods": {"on_each_member's_sign": {"agree": 2, "disagree": 0}, "on_each_pair's_order": {"agree": 0, "disagree": 0, "too_close_to_tell": 1}}, "rev-vdW-DF2 against r²SCAN+rVV10": {"on_each_member's_sign": {"agree": 2, "disagree": 0}, "on_each_pair's_order": {"agree": 0, "disagree": 0, "too_close_to_tell": 1}, "mean_difference": 0.41, "mean_absolute_difference_as_percent_of_the_mean_size": 11.6, "mean_absolute_difference_in_changes_between_members_as_percent_of_their_mean_size": 84.2}, "optB88-vdW against r²SCAN+rVV10": {"on_each_member's_sign": {"agree": 2, "disagree": 0}, "on_each_pair's_order": {"agree": 0, "disagree": 0, "too_close_to_tell": 1}, "mean_difference": 0.445, "mean_absolute_difference_as_percent_of_the_mean_size": 12.6, "mean_absolute_difference_in_changes_between_members_as_percent_of_their_mean_size": 100.0}}}]}